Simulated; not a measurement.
{"material": "P2₁/m HfSe₃(001) on Pnna SnWO₄(010)", "family": "junctions of semiconductors and insulators", "design": {"substrate": "SnWO4", "film": "HfSe3", "fit": 1}, "method": "One abrupt interface between two stoichiometric slabs in vacuum, at 0 K, with the film strained to the substrate. Indices are on the axes of each space group's standard setting. Each crystal was relaxed beforehand in r²SCAN+rVV10 in VASP. The learned potential PET-MAD ranked its faces and endings, and with D3 chose the arrangement, and but for magnetic metals and some other magnets set the film's thinning and inner displacements and each slab's far face, which DFT holds as they are. r²SCAN+rVV10 in our DFT code (PAW, 480 eV, dipole correction) relaxed up to 6 Å on each side of the interface, and the same atoms of each slab alone, for up to three pairs of endings. The values are those of the pair with the highest work of separation less the cost of its two cuts, which is the potential's less what the bare slabs gain in DFT. Band edges are those of the unstrained bulk crystals in HSE06, plus any spin–orbit shift from r²SCAN in VASP, lined up by the atoms' potentials in each slab's middle, and followed to the interface along any field there.", "check_against_measurements": {"summary": "The valence offsets were compared with published measurements on 103 pairs, whatever face was measured, and the conduction offsets on 40, many of them derived from measured gaps. They were 0.91 and 0.93 eV off (root mean square). Half of the valence offsets were within 0.38 eV, but 19 missed by over 1 eV, and the worst by 3.9 eV. Sorted afterwards, those with a face that is said to be made neutral by a partly filled plane, or with a warning of a field, did no better than predicting no change, and those with a gap of over 6 eV were about 1.2 eV off. The work and the dipole are unchecked. About a fifth of the library was added after this comparison: most of its magnets, ordered alloys and semimetals, every crystal of over 24 atoms, and those with Pr, Nd or a noble gas.", "properties": {"valence offset": {"bar": "missed, with a mean error in a change of 0.92 eV, against a bar of 0.35 and 1.76 for predicting no change", "least_change_taken_as_resolved": "0.95 eV"}, "conduction offset": {"bar": "missed, with a mean error in a change of 0.70 eV, against a bar of 0.35 and 1.42 for predicting no change", "least_change_taken_as_resolved": "0.95 eV"}}}, "warnings": ["Nothing tests how far the two crystals would react in time, or whether this interface could be grown. Other faces, endings or oxygen contents can give very different values."], "caution": "Some of these results are doubtful; see the notes after them.", "substrate": {"formula": "SnWO4", "space_group": "Pnna", "lattice_lengths_A": [5.564, 11.667, 4.98], "face": "(010)", "cells_in_the_ending": 1, "outer_planes_before_relaxing": "Sn, O₂ at 1.2 Å, O₂ at 2.4 Å, W₂ at 2.9 Å (the cut goes through a plane of Sn₂, and leaves it partly filled, with Sn)", "on_the_relaxed_bare_face": "each element's outermost atom lies at a depth of 0.0 Å for Sn, 0.8 Å for O and 2.5 Å for W", "hse06_gap_eV": 1.78, "r2scan_rvv10_gap_without_spin_orbit_coupling_eV": 1.25, "spin_orbit_coupling_included": true, "bare_ionisation_energy_eV": 5.54, "bare_electron_affinity_eV": 3.76}, "film": {"formula": "HfSe3", "space_group": "P2_1/m", "lattice_lengths_A": [5.377, 3.723, 9.495], "face": "(001)", "cells_in_the_ending": 1, "outer_planes_before_relaxing": "Se₂, Hf at 1.6 Å, Se at 2.6 Å", "on_the_relaxed_bare_face": "each element's outermost atom lies at a depth of 0.0 Å for Se and 1.6 Å for Hf", "note": "The lattice lengths are the unstrained crystal's, and the bare levels the strained film's.", "hse06_gap_eV": 0.83, "r2scan_rvv10_gap_without_spin_orbit_coupling_eV": 0.45, "spin_orbit_coupling_included": true, "bare_ionisation_energy_eV": 5.66, "bare_electron_affinity_eV": 4.83}, "fit": "4 cells of HfSe₃(001) on 3 of SnWO₄(010), with [100] along [100], in 83.1 Å² and 240 atoms; the film is strained by +3.5% and +0.3% in the plane and −0.4% along its normal", "values": {"valence_offset_eV": -0.33, "conduction_offset_eV": -1.28, "work_of_separation_J_per_m2": 0.19, "shortest_distance_across_A": 3.53, "interface_dipole_eV": -0.21, "alignment": "staggered (type II), with the lower conduction edge in HfSe₃ and the higher valence edge in SnWO₄"}, "standard_errors": {"valence_offset_eV": 0.2, "conduction_offset_eV": 0.2, "interface_dipole_eV": 0.2}, "definitions": {"valence_offset_eV": "The film's valence edge less the substrate's.", "conduction_offset_eV": "The film's conduction edge less the substrate's.", "work_of_separation_J_per_m2": "The energy to part the interface into two relaxed slabs, with the film still strained.", "shortest_distance_across_A": "The shortest distance between an atom of the substrate and one of the film.", "interface_dipole_eV": "How far joining raises the film's levels against the substrate's, from where a common vacuum level puts them.", "standard_errors": "Rough allowances for tied endings, a field in a slab, charge in r²SCAN's bands or a semimetal's gap on the k-mesh. They aren't statistical, and leave out the method's own error."}, "search": ["the learned potential PET-MAD, with D3's dispersion, relaxed 32 placings, and has a work of separation of 0.23 J/m² for this one", "SnWO₄ ends, before relaxing and in one cell of its face, in Sn, O₂ at 1.2 Å, O₂ at 2.4 Å, W₂ at 2.9 Å (the cut goes through a plane of Sn₂, and leaves it partly filled, with Sn)", "HfSe₃ ends, before relaxing and in one cell of its face, in Se₂, Hf at 1.6 Å, Se at 2.6 Å"], "other_endings": [], "bonding": "shortest distance across 3.53 Å (Se–Sn, the film's atom first); contacts within 1.17 times their covalent radii and 0.7 Å of both atoms' shortest: none", "structure": {"cell_A": [[0.0, 5.564, 0.0], [-14.939, 0.0, 0.0], [0.0, 0.0, 64.0]], "symbols": "Sn O O O O W W O O O O Sn Sn O O O O W W O O O O Sn Sn O O O O W W O O O O Sn Sn O O O O W W O O O O Sn Sn O O O O W W O O O O Sn Sn O O O O W W O O O O Sn Sn O O O O W W O O O O Sn Sn O O O O W W O O O O Sn Sn O O O O W W O O O O Sn Sn O O O O W W O O O O Sn Sn O O O O W W O O O O Sn Sn O O O O W W O O O O Sn Se Se Hf Se Se Hf Se Se Se Se Hf Se Se Hf Se Se Se Se Hf Se Se Hf Se Se Se Se Hf Se Se Hf Se Se Se Se Hf Se Se Hf Se Se Se Se Hf Se Se Hf Se Se Se Se Hf Se Se Hf Se Se Se Se Hf Se Se Hf Se Se Se Se Hf Se Se Hf Se Se Se Se Hf Se Se Hf Se Se Se Se Hf Se Se Hf Se Se Se Se Hf Se Se Hf Se Se", "substrate_atoms": 144, "positions_from_the_learned_potential_A": [[-6.2, 3.9, 6.76], [-9.49, 4.72, 7.66], [-5.58, 2.09, 7.61], [-7.64, 0.75, 8.74], [-7.21, 3.66, 8.7], [-6.26, 1.72, 9.28], [-8.73, 4.56, 9.32], [-10.12, 0.43, 9.85], [-4.72, 3.18, 9.89], [-7.97, 5.02, 11.01], [-6.98, 2.25, 10.95], [-6.37, 4.17, 12.18], [-8.57, 1.39, 12.18], [-6.98, 0.55, 13.39], [-7.96, 3.33, 13.39], [-4.98, 4.86, 14.54], [-9.96, 2.08, 14.54], [-8.71, 3.68, 15.09], [-6.22, 0.89, 15.09], [-7.47, 4.86, 15.65], [-7.47, 2.08, 15.65], [-5.47, 0.55, 16.79], [-9.47, 3.33, 16.79], [-6.08, 4.17, 18.01], [-8.86, 1.39, 18.01], [-9.47, 5.01, 19.23], [-5.47, 2.23, 19.23], [-7.47, 0.7, 20.37], [-7.47, 3.48, 20.37], [-6.22, 1.89, 20.93], [-8.71, 4.67, 20.93], [-9.96, 0.7, 21.49], [-4.98, 3.48, 21.49], [-7.96, 5.01, 22.63], [-6.98, 2.23, 22.63], [-6.37, 4.17, 23.84], [-8.57, 1.39, 23.84], [-6.98, 0.52, 25.01], [-7.94, 3.3, 25.07], [-4.84, 5.1, 26.16], [-10.19, 2.35, 26.11], [-8.68, 3.81, 26.75], [-6.22, 0.99, 26.7], [-7.32, 4.81, 27.29], [-7.72, 1.9, 27.31], [-5.46, 0.8, 28.35], [-9.37, 3.44, 28.4], [-8.75, 1.63, 29.26], [-1.22, 3.9, 6.76], [-4.51, 4.72, 7.66], [-0.6, 2.09, 7.61], [-2.66, 0.75, 8.74], [-2.23, 3.66, 8.7], [-1.28, 1.72, 9.28], [-3.75, 4.56, 9.32], [-5.14, 0.43, 9.85], [-14.68, 3.18, 9.89], [-2.99, 5.02, 11.01], [-2.0, 2.25, 10.95], [-1.39, 4.17, 12.18], [-3.59, 1.39, 12.18], [-2.0, 0.55, 13.39], [-2.98, 3.33, 13.39], [-0.0, 4.86, 14.54], [-4.98, 2.08, 14.54], [-3.73, 3.68, 15.09], [-1.24, 0.89, 15.09], [-2.49, 4.86, 15.65], [-2.49, 2.08, 15.65], [-0.49, 0.55, 16.79], [-4.49, 3.33, 16.79], [-1.1, 4.17, 18.01], [-3.88, 1.39, 18.01], [-4.49, 5.01, 19.23], [-0.49, 2.23, 19.23], [-2.49, 0.7, 20.37], [-2.49, 3.48, 20.37], [-1.24, 1.89, 20.93], [-3.73, 4.67, 20.93], [-4.98, 0.7, 21.49], [-0.0, 3.48, 21.49], [-2.98, 5.01, 22.63], [-2.0, 2.23, 22.63], [-1.39, 4.17, 23.84], [-3.59, 1.39, 23.84], [-1.99, 0.52, 25.0], [-2.97, 3.31, 25.07], [-14.79, 5.09, 26.17], [-5.23, 2.35, 26.12], [-3.71, 3.82, 26.75], [-1.23, 0.98, 26.7], [-2.35, 4.82, 27.3], [-2.73, 1.9, 27.29], [-0.46, 0.82, 28.35], [-4.38, 3.43, 28.4], [-3.75, 1.59, 29.22], [-11.18, 3.9, 6.76], [-14.47, 4.72, 7.66], [-10.56, 2.09, 7.61], [-12.62, 0.75, 8.74], [-12.19, 3.66, 8.7], [-11.24, 1.72, 9.28], [-13.71, 4.56, 9.32], [-0.17, 0.43, 9.85], [-9.7, 3.18, 9.89], [-12.95, 5.02, 11.01], [-11.96, 2.25, 10.95], [-11.35, 4.17, 12.18], [-13.55, 1.39, 12.18], [-11.96, 0.55, 13.39], [-12.94, 3.33, 13.39], [-9.96, 4.86, 14.54], [-14.94, 2.08, 14.54], [-13.69, 3.68, 15.09], [-11.2, 0.89, 15.09], [-12.45, 4.86, 15.65], [-12.45, 2.08, 15.65], [-10.45, 0.55, 16.79], [-14.45, 3.33, 16.79], [-11.06, 4.17, 18.01], [-13.84, 1.39, 18.01], [-14.45, 5.01, 19.23], [-10.45, 2.23, 19.23], [-12.45, 0.7, 20.37], [-12.45, 3.48, 20.37], [-11.2, 1.89, 20.93], [-13.69, 4.67, 20.93], [-14.94, 0.7, 21.49], [-9.96, 3.48, 21.49], [-12.94, 5.01, 22.63], [-11.96, 2.23, 22.63], [-11.35, 4.17, 23.84], [-13.55, 1.39, 23.84], [-11.94, 0.52, 24.99], [-12.93, 3.31, 25.06], [-9.81, 5.1, 26.15], [-0.24, 2.35, 26.12], [-13.66, 3.81, 26.75], [-11.18, 0.98, 26.68], [-12.3, 4.82, 27.28], [-12.69, 1.9, 27.26], [-10.43, 0.82, 28.34], [-14.31, 3.42, 28.41], [-13.65, 1.58, 29.22], [-8.58, 5.05, 57.24], [-8.59, 2.69, 57.22], [-10.45, 3.87, 55.62], [-10.45, 1.09, 54.67], [-8.58, 3.88, 53.66], [-8.58, 1.09, 52.72], [-10.45, 2.29, 51.12], [-10.45, 5.49, 51.09], [-8.58, 3.78, 47.87], [-8.58, 1.42, 47.83], [-10.45, 2.61, 46.24], [-10.45, 5.39, 45.3], [-8.58, 2.61, 44.28], [-8.58, 5.38, 43.35], [-10.45, 1.01, 41.75], [-10.45, 4.22, 41.72], [-8.58, 2.5, 38.49], [-8.58, 0.14, 38.46], [-10.45, 1.34, 36.86], [-10.44, 4.12, 35.91], [-8.58, 1.34, 34.9], [-8.58, 4.12, 33.95], [-10.46, 5.3, 32.34], [-10.44, 2.95, 32.31], [-12.31, 5.05, 57.24], [-12.32, 2.69, 57.22], [-14.18, 3.87, 55.62], [-14.18, 1.09, 54.67], [-12.31, 3.88, 53.66], [-12.31, 1.09, 52.72], [-14.18, 2.29, 51.12], [-14.18, 5.49, 51.09], [-12.31, 3.78, 47.87], [-12.31, 1.42, 47.83], [-14.18, 2.61, 46.24], [-14.18, 5.39, 45.3], [-12.31, 2.61, 44.28], [-12.31, 5.38, 43.35], [-14.18, 1.01, 41.75], [-14.18, 4.22, 41.72], [-12.31, 2.5, 38.49], [-12.31, 0.14, 38.46], [-14.18, 1.34, 36.86], [-14.17, 4.12, 35.93], [-12.31, 1.34, 34.9], [-12.31, 4.12, 33.96], [-14.2, 5.3, 32.38], [-14.2, 2.95, 32.37], [-1.11, 5.05, 57.24], [-1.12, 2.69, 57.22], [-2.98, 3.87, 55.62], [-2.98, 1.09, 54.67], [-1.11, 3.88, 53.66], [-1.11, 1.09, 52.72], [-2.98, 2.29, 51.12], [-2.98, 5.49, 51.09], [-1.11, 3.78, 47.87], [-1.11, 1.42, 47.83], [-2.98, 2.61, 46.24], [-2.98, 5.39, 45.3], [-1.11, 2.61, 44.28], [-1.11, 5.38, 43.35], [-2.98, 1.01, 41.75], [-2.98, 4.22, 41.72], [-1.11, 2.5, 38.49], [-1.11, 0.14, 38.46], [-2.98, 1.34, 36.86], [-2.99, 4.12, 35.94], [-1.11, 1.35, 34.91], [-1.12, 4.13, 34.0], [-2.98, 5.31, 32.4], [-2.96, 2.96, 32.39], [-4.84, 5.05, 57.24], [-4.85, 2.69, 57.22], [-6.71, 3.87, 55.62], [-6.71, 1.09, 54.67], [-4.85, 3.88, 53.66], [-4.84, 1.09, 52.72], [-6.71, 2.29, 51.12], [-6.71, 5.49, 51.09], [-4.84, 3.78, 47.87], [-4.84, 1.42, 47.83], [-6.71, 2.61, 46.24], [-6.71, 5.39, 45.3], [-4.84, 2.61, 44.28], [-4.84, 5.38, 43.35], [-6.71, 1.01, 41.75], [-6.71, 4.22, 41.72], [-4.84, 2.5, 38.49], [-4.84, 0.14, 38.46], [-6.71, 1.34, 36.86], [-6.72, 4.12, 35.92], [-4.85, 1.35, 34.91], [-4.86, 4.14, 33.98], [-6.72, 5.31, 32.35], [-6.68, 2.96, 32.33]], "relaxed_positions_A": [[-6.2, 3.9, 6.76], [-9.49, 4.72, 7.66], [-5.58, 2.09, 7.61], [-7.64, 0.75, 8.74], [-7.21, 3.66, 8.7], [-6.26, 1.72, 9.28], [-8.73, 4.56, 9.32], [-10.12, 0.43, 9.85], [-4.72, 3.18, 9.89], [-7.97, 5.02, 11.01], [-6.98, 2.25, 10.95], [-6.37, 4.17, 12.18], [-8.57, 1.39, 12.18], [-6.98, 0.55, 13.39], [-7.96, 3.33, 13.39], [-4.98, 4.86, 14.54], [-9.96, 2.08, 14.54], [-8.71, 3.68, 15.09], [-6.22, 0.89, 15.09], [-7.47, 4.86, 15.65], [-7.47, 2.08, 15.65], [-5.47, 0.55, 16.79], [-9.47, 3.33, 16.79], [-6.08, 4.17, 18.01], [-8.86, 1.39, 18.01], [-9.47, 5.01, 19.23], [-5.47, 2.23, 19.23], [-7.47, 0.7, 20.37], [-7.47, 3.48, 20.37], [-6.22, 1.89, 20.93], [-8.71, 4.67, 20.93], [-9.96, 0.7, 21.49], [-4.98, 3.48, 21.49], [-7.96, 5.01, 22.63], [-6.98, 2.23, 22.63], [-6.37, 4.17, 23.84], [-8.57, 1.39, 23.84], [-6.98, 0.52, 25.02], [-7.94, 3.3, 25.1], [-4.84, 5.11, 26.19], [-10.2, 2.36, 26.14], [-8.68, 3.81, 26.76], [-6.22, 0.98, 26.7], [-7.34, 4.82, 27.31], [-7.74, 1.9, 27.31], [-5.5, 0.81, 28.39], [-9.36, 3.44, 28.43], [-8.75, 1.61, 29.24], [-1.22, 3.9, 6.76], [-4.51, 4.72, 7.66], [-0.6, 2.09, 7.61], [-2.66, 0.75, 8.74], [-2.23, 3.66, 8.7], [-1.28, 1.72, 9.28], [-3.75, 4.56, 9.32], [-5.14, 0.43, 9.85], [-14.68, 3.18, 9.89], [-2.99, 5.02, 11.01], [-2.0, 2.25, 10.95], [-1.39, 4.17, 12.18], [-3.59, 1.39, 12.18], [-2.0, 0.55, 13.39], [-2.98, 3.33, 13.39], [-0.0, 4.86, 14.54], [-4.98, 2.08, 14.54], [-3.73, 3.68, 15.09], [-1.24, 0.89, 15.09], [-2.49, 4.86, 15.65], [-2.49, 2.08, 15.65], [-0.49, 0.55, 16.79], [-4.49, 3.33, 16.79], [-1.1, 4.17, 18.01], [-3.88, 1.39, 18.01], [-4.49, 5.01, 19.23], [-0.49, 2.23, 19.23], [-2.49, 0.7, 20.37], [-2.49, 3.48, 20.37], [-1.24, 1.89, 20.93], [-3.73, 4.67, 20.93], [-4.98, 0.7, 21.49], [-0.0, 3.48, 21.49], [-2.98, 5.01, 22.63], [-2.0, 2.23, 22.63], [-1.39, 4.17, 23.84], [-3.59, 1.39, 23.84], [-1.99, 0.53, 25.02], [-2.97, 3.31, 25.09], [-14.8, 5.1, 26.2], [-5.24, 2.36, 26.15], [-3.71, 3.82, 26.76], [-1.22, 0.98, 26.7], [-2.36, 4.83, 27.32], [-2.75, 1.91, 27.29], [-0.49, 0.83, 28.39], [-4.38, 3.43, 28.43], [-3.76, 1.58, 29.2], [-11.18, 3.9, 6.76], [-14.47, 4.72, 7.66], [-10.56, 2.09, 7.61], [-12.62, 0.75, 8.74], [-12.19, 3.66, 8.7], [-11.24, 1.72, 9.28], [-13.71, 4.56, 9.32], [-0.17, 0.43, 9.85], [-9.7, 3.18, 9.89], [-12.95, 5.02, 11.01], [-11.96, 2.25, 10.95], [-11.35, 4.17, 12.18], [-13.55, 1.39, 12.18], [-11.96, 0.55, 13.39], [-12.94, 3.33, 13.39], [-9.96, 4.86, 14.54], [-14.94, 2.08, 14.54], [-13.69, 3.68, 15.09], [-11.2, 0.89, 15.09], [-12.45, 4.86, 15.65], [-12.45, 2.08, 15.65], [-10.45, 0.55, 16.79], [-14.45, 3.33, 16.79], [-11.06, 4.17, 18.01], [-13.84, 1.39, 18.01], [-14.45, 5.01, 19.23], [-10.45, 2.23, 19.23], [-12.45, 0.7, 20.37], [-12.45, 3.48, 20.37], [-11.2, 1.89, 20.93], [-13.69, 4.67, 20.93], [-14.94, 0.7, 21.49], [-9.96, 3.48, 21.49], [-12.94, 5.01, 22.63], [-11.96, 2.23, 22.63], [-11.35, 4.17, 23.84], [-13.55, 1.39, 23.84], [-11.94, 0.53, 25.0], [-12.93, 3.32, 25.08], [-9.82, 5.1, 26.18], [-0.25, 2.36, 26.15], [-13.66, 3.81, 26.76], [-11.17, 0.98, 26.69], [-12.31, 4.83, 27.3], [-12.7, 1.9, 27.26], [-10.46, 0.83, 28.38], [-14.3, 3.42, 28.43], [-13.66, 1.57, 29.2], [-8.58, 5.07, 57.24], [-8.59, 2.71, 57.23], [-10.45, 3.9, 55.62], [-10.45, 1.11, 54.68], [-8.58, 3.9, 53.67], [-8.58, 1.12, 52.73], [-10.45, 2.31, 51.13], [-10.45, 5.51, 51.1], [-8.58, 3.8, 47.87], [-8.58, 1.44, 47.84], [-10.45, 2.63, 46.24], [-10.45, 5.41, 45.31], [-8.58, 2.63, 44.29], [-8.58, 5.41, 43.35], [-10.45, 1.03, 41.75], [-10.45, 4.24, 41.72], [-8.58, 2.53, 38.5], [-8.58, 0.16, 38.47], [-10.45, 1.36, 36.87], [-10.44, 4.13, 35.92], [-8.58, 1.36, 34.9], [-8.58, 4.13, 33.95], [-10.46, 5.32, 32.36], [-10.45, 2.96, 32.33], [-12.31, 5.07, 57.24], [-12.32, 2.71, 57.23], [-14.19, 3.9, 55.62], [-14.18, 1.11, 54.68], [-12.32, 3.9, 53.67], [-12.32, 1.12, 52.73], [-14.18, 2.31, 51.13], [-14.18, 5.51, 51.1], [-12.32, 3.8, 47.87], [-12.32, 1.44, 47.84], [-14.18, 2.63, 46.24], [-14.18, 5.41, 45.31], [-12.32, 2.63, 44.29], [-12.32, 5.41, 43.35], [-14.18, 1.03, 41.75], [-14.18, 4.24, 41.72], [-12.32, 2.53, 38.5], [-12.32, 0.16, 38.47], [-14.18, 1.36, 36.87], [-14.17, 4.14, 35.95], [-12.31, 1.36, 34.91], [-12.31, 4.13, 33.98], [-14.2, 5.32, 32.4], [-14.21, 2.96, 32.4], [-1.11, 5.07, 57.24], [-1.12, 2.71, 57.23], [-2.98, 3.9, 55.62], [-2.98, 1.11, 54.68], [-1.11, 3.9, 53.67], [-1.11, 1.12, 52.73], [-2.98, 2.31, 51.13], [-2.98, 5.51, 51.1], [-1.11, 3.8, 47.87], [-1.11, 1.44, 47.84], [-2.98, 2.63, 46.24], [-2.98, 5.41, 45.31], [-1.11, 2.63, 44.29], [-1.11, 5.41, 43.35], [-2.98, 1.03, 41.75], [-2.98, 4.24, 41.72], [-1.11, 2.53, 38.5], [-1.11, 0.16, 38.47], [-2.98, 1.36, 36.87], [-2.99, 4.14, 35.96], [-1.11, 1.36, 34.93], [-1.12, 4.14, 34.02], [-2.97, 5.31, 32.4], [-2.97, 2.96, 32.42], [-4.84, 5.07, 57.24], [-4.85, 2.71, 57.23], [-6.72, 3.9, 55.62], [-6.71, 1.11, 54.68], [-4.85, 3.9, 53.67], [-4.85, 1.12, 52.73], [-6.71, 2.31, 51.13], [-6.71, 5.51, 51.1], [-4.85, 3.8, 47.87], [-4.85, 1.44, 47.84], [-6.71, 2.63, 46.24], [-6.71, 5.41, 45.31], [-4.85, 2.63, 44.29], [-4.85, 5.41, 43.35], [-6.71, 1.03, 41.75], [-6.71, 4.24, 41.72], [-4.85, 2.53, 38.5], [-4.85, 0.16, 38.47], [-6.71, 1.36, 36.87], [-6.72, 4.14, 35.93], [-4.85, 1.36, 34.92], [-4.85, 4.14, 33.99], [-6.7, 5.32, 32.36], [-6.69, 2.96, 32.35]], "largest_force_eV_per_A": 0.068}, "notes_on_the_results": {"warnings": ["SnWO₄'s bare levels, and so the dipole, are those of its partly filled plane, and may be far from a real surface's. So may the line-up, where the crystals hardly bond.", "In r²SCAN's narrower gaps the two crystals' bands overlap, so charge that passes between them may make the offsets too small."]}, "run_times": ["structure search with the learned potential PET-MAD and D3 (240 atoms): 438 s on 16 vCPUs (Intel Xeon).", "r²SCAN+rVV10 potentials and edges of a bulk crystal in our DFT code, 2 runs (8 to 24 atoms): 6 to 9 s each on 16 vCPUs (AMD EPYC).", "HSE06 band edges of a bulk crystal in our DFT code (24 atoms): 11 s on 60 vCPUs (AMD EPYC).", "HSE06 band edges of a bulk crystal in our DFT code (8 atoms): 15 s on 16 vCPUs (AMD EPYC).", "r²SCAN+rVV10 relaxation of a slab in our DFT code, 3 runs (96 to 240 atoms): 235 to 2,227 s each on 16 vCPUs (Intel Xeon).", "r²SCAN+rVV10 single point of a slab in our DFT code, 3 runs (96 to 240 atoms): 98 to 540 s each on 16 vCPUs (Intel Xeon)."]}